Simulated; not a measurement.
{"series": "The size of Rh on a site of Ge in crystals with a gap, at the charge +1", "what_changes": "the host", "about": "These values are gathered from the members' own records, and the series may have further members that aren't given here. A pair of members is compared in the methods that have both. The methods disagree on it if two put it in opposite orders, each by more than any stated margin, and it's otherwise too close to tell if one is within that margin. Signs are counted likewise. A percentage is null where the mean size is within the margin. Agreement between methods doesn't show that they're right.", "quantities": [{"quantity": "the relaxation volume with the Fermi level tied to the conduction band's edge, in Å³", "methods_and_checks": ["Plane-wave PAW DFT, from supercells' stresses, with each method on its own lattice. Against measurements, and as a share of their mean size, HSE06 missed the volumes of 12 dopants in Si, Ge, GaAs and diamond by 20% on average, the pressure shifts of 16 levels in Si, Ge, GaAs and InP by 19%, and the traceless dipoles of 6 defects in Si and diamond by 26%, with every clear sign right. Most of those levels' shifts are largely the band's own. No other host was checked, and so no oxide or nitride."], "members": [{"member": "germanium", "note": "This volume may depend on the supercell."}, {"member": "rutile GeO2", "HSE06": 11.8, "DD-r²SCAN": 11.7, "r²SCAN": 12.0}]}]}